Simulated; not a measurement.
{"formula": "RbTcO2F4", "space_group": "P-42_1m", "property": "Bader charges", "method": {"name": "r²SCAN+rVV10, with Bader's analysis of the density", "program": "our DFT code", "known_error": "In our tests on over 100 crystals, our DFT code's and VASP's mean charges of an element differed by 0.01 e in the median, and by about 0.3 e at most, in perchlorates, where our DFT code's match a calculation with all the electrons."}, "notes": ["Sites are numbered by element in the order of the structure's list, and are given only where an element's atoms differ by 0.05 e or more.", "A Bader charge is not an oxidation state: in a salt it's usually smaller, and in an alloy it also counts how the atoms share the space.", "Our own script averages the atoms' charges, and gives any maximum of the density on a bond between two like atoms of a non-metal or metalloid to those atoms.", "The remaining notes are on the crystal's structure and ground state.", "The gap of a halide in r²SCAN+rVV10 is typically 25 to 35% too narrow, by our tests."], "values": {"mean_charges_e": {"Rb": 0.94, "Tc": 2.89, "O": -0.59, "F": -0.66}, "charges_of_unlike_sites_e": {"F1": -0.72, "F2": -0.6}, "mean_basin_volumes_Å3": {"Rb": 26.6, "Tc": 8.4, "O": 18.2, "F": 16.5}}, "structure": {"cell": {"a": 5.602, "c": 9.57}, "sites": [["Rb", "2c", 0, 0.5, 0.109], ["Tc", "2c", 0, 0.5, 0.6843], ["O", "4e", 0.1657, 0.6657, 0.5772], ["F", "4e", 0.157, 0.657, 0.848], ["F", "4e", 0.2667, 0.7667, 0.2848]], "relaxed_in": "r²SCAN+rVV10", "starting_structure": "a guess, made by putting other elements into another crystal's structure, and relaxing or resizing it with learned potentials"}, "ground_state": {"method": "r²SCAN+rVV10", "program": "our DFT code", "energy_above_hull_meV_per_atom": 12, "magnetic_order": "none"}, "notes_on_the_results": {"notes": ["The basins leave out 9% of the cell, where the density is under 0.001 electrons per bohr³."]}, "run_times": {"this_property": ["Our DFT code, r²SCAN+rVV10 single point with Bader charges (16 atoms, 128 k-points): 22 s on 4 vCPUs (AMD EPYC)."]}}